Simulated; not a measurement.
{"formula": "Cs2BeS2", "space_group": "P2_1/c", "property": "Bader charges", "method": {"name": "r²SCAN+rVV10, with Bader's analysis of the density", "program": "our DFT code", "known_error": "In our tests on over 100 crystals, our DFT code's and VASP's mean charges of an element differed by 0.01 e in the median, and by about 0.3 e at most, in perchlorates, where our DFT code's match a calculation with all the electrons."}, "notes": ["Sites are numbered by element in the order of the structure's list, and are given only where an element's atoms differ by 0.05 e or more.", "A Bader charge is not an oxidation state: in a salt it's usually smaller, and in an alloy it also counts how the atoms share the space.", "Our own script averages the atoms' charges, and gives any maximum of the density on a bond between two like atoms of a non-metal or metalloid to those atoms.", "The remaining notes are on the crystal's structure and ground state.", "The gap in r²SCAN+rVV10 is typically 20 to 30% too narrow, by our tests."], "caution": "The crystal's structure or ground state is in some doubt; see the notes after the results.", "values": {"mean_charges_e": {"Cs": 0.8, "Be": 1.66, "S": -1.63}, "charges_of_unlike_sites_e": {"S1": -1.59, "S2": -1.66}, "mean_basin_volumes_Å3": {"Cs": 38.9, "Be": 2.3, "S": 39.6}}, "structure": {"cell": {"a": 9.32, "b": 7.033, "c": 13.176, "beta": 132.19}, "sites": [["Cs", "4e", 0.0224, 0.1804, 0.3826], ["Cs", "4e", 0.358, 0.1052, 0.2651], ["Be", "4e", 0.359, 0.5719, 0.4787], ["S", "4e", 0.1444, 0.6883, 0.4516], ["S", "4e", 0.4835, 0.6613, 0.4056]], "relaxed_in": "r²SCAN+rVV10", "starting_structure": "a guess, made by putting other elements into another crystal's structure, and relaxing or resizing it with learned potentials"}, "ground_state": {"method": "r²SCAN+rVV10", "program": "our DFT code", "energy_above_hull_meV_per_atom": 0, "magnetic_order": "none"}, "notes_on_the_results": {"notes": ["The remaining notes are on the crystal's structure and ground state.", "Learned potentials relaxed some other structures of this formula and put them higher, and DFT didn't calculate them, so one may still be lower."]}, "run_times": {"this_property": ["Our DFT code, r²SCAN+rVV10 single point with Bader charges (20 atoms, 72 k-points): 17 s on 16 vCPUs (AMD EPYC)."]}}